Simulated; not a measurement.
{"material": "P6/mmm TiB₂(0001) on Cmce BaB₂Se₆(001)", "family": "metals on semiconductors and insulators", "design": {"substrate": "BaB2Se6", "film": "TiB2", "fit": 1}, "method": "One abrupt interface between two stoichiometric slabs in vacuum, at 0 K, with the film strained to the substrate. Indices are on the axes of each space group's standard setting. Each crystal was relaxed beforehand in r²SCAN+rVV10 in VASP. The learned potential PET-MAD ranked its faces and endings, and with D3 chose the arrangement, and but for magnetic metals and some other magnets set the film's thinning and inner displacements and each slab's far face, which DFT holds as they are. r²SCAN+rVV10 in our DFT code (PAW, 480 eV, dipole correction) relaxed up to 6 Å on each side of the interface, and the same atoms of each slab alone, for up to three pairs of endings. The values are those of the pair with the highest work of separation less the cost of its two cuts, which is the potential's less what the bare slabs gain in DFT. Band edges are those of the unstrained bulk crystals in HSE06, plus any spin–orbit shift from r²SCAN in VASP, lined up by the atoms' potentials in each slab's middle, and followed to the interface along any field there.", "check_against_measurements": {"summary": "The barriers were compared with published measurements on 249 pairs, whatever face was measured and with a pair's two barriers related by its measured gap, and were 0.45 eV off for electrons and 0.53 for holes (root mean square), with the largest misses on wide gaps. Their differences between two substrates under one metal beat predicting none, though for electrons only narrowly without the gaps of over 5 eV, but those between two metals on one substrate didn't: they were 0.44 eV off against 0.38, though 70% of those measured at 0.2 eV or more had the right sign. The works were compared with those of 62 pairs, mostly from liquid drops on ceramics or glass and then raised by 28% (the median by which the solid metals' calculated surface energies exceed their liquids' measured surface tensions), and were 0.76 J/m² too high on average, most of all on nitrides, SiC and diamond, and their differences were worse than predicting none (1.04 against 0.54 J/m²). The dipole is unchecked. Where two metals' barriers were calculated to differ by 0.65 eV or more, the measured difference was typically a third of that, so a ranking of metals is the calculation's, and may not hold in real contacts. The 25 electron barriers that were calculated at 0.6 eV or less, with 1.5 eV or more for holes, were 0.5 eV too low on average. About a fifth of the library was added after this comparison: most of its magnets, ordered alloys and semimetals, every crystal of over 24 atoms, and those with Pr, Nd or a noble gas. Eleven electron barriers with those metals, seven of them Cr's, were then 0.77 eV off, or 0.43 without Cr on BN, which was 2.2 eV too low. Three more were stopped unfinished.", "properties": {"electron barrier": {"bar": "missed, with an error in a change of substrate of 0.63 eV, against a bar of 0.40 and 1.31 for predicting no change", "least_change_taken_as_resolved": "0.65 eV"}, "hole barrier": {"bar": "missed, with an error in a change of substrate of 0.80 eV, against a bar of 0.40 and 1.71 for predicting no change", "least_change_taken_as_resolved": "0.8 eV"}}, "failed": {"a barrier's change between two metals on one substrate": "an error of 0.44 eV, against a bar of 0.40 and 0.38 for predicting no change", "work of separation": "an error in a change of 1.04 J/m², against a bar of 0.45 and 0.54 for predicting no change"}}, "known_limit": "Against measurements of liquid metals on crystals with a gap, this method's works of separation did worse than predicting no change. They are those of ideal, clean faces, and can be many times the measured ones, above all on diamond, SiC and nitrides.", "warnings": ["Nothing tests how far the two crystals would react in time, or whether this interface could be grown. Other faces, endings or oxygen contents can give very different values."], "caution": "Some of these results are doubtful; see the notes after them.", "substrate": {"formula": "BaB2Se6", "space_group": "Cmce", "lattice_lengths_A": [11.283, 7.697, 10.299], "face": "(001)", "cells_in_the_ending": 1, "outer_planes_before_relaxing": "Se, Se₂ at 0.5 Å, BaB₂ at 1.4 Å, Se₂ at 2.4 Å", "on_the_relaxed_bare_face": "each element's outermost atom lies at a depth of 0.0 Å for Se, 1.4 Å for B and 1.7 Å for Ba", "hse06_gap_eV": 2.59, "r2scan_rvv10_gap_without_spin_orbit_coupling_eV": 1.95, "spin_orbit_coupling_included": true, "bare_ionisation_energy_eV": 6.03, "bare_electron_affinity_eV": 3.44}, "film": {"formula": "TiB2", "space_group": "P6/mmm", "lattice_lengths_A": [3.026, 3.026, 3.219], "face": "(0001)", "cells_in_the_ending": 1, "outer_planes_before_relaxing": "Ti, B₂ at 1.6 Å", "on_the_relaxed_bare_face": "each element's outermost atom lies at a depth of 0.0 Å for Ti and 1.5 Å for B", "note": "The lattice lengths are the unstrained crystal's, and the bare levels the strained film's.", "bare_work_function_eV": 4.87}, "fit": "11 cells of TiB₂(0001) on 2 of BaB₂Se₆(001), with [5-4-10] along [010], in 86.8 Å² and 204 atoms; the film is strained by +4.3% and −4.6% in the plane and +0.4% along its normal", "values": {"electron_barrier_eV": 0.36, "hole_barrier_eV": 2.23, "work_of_separation_J_per_m2": 3.21, "shortest_distance_across_A": 2.4, "interface_dipole_eV": 1.07}, "standard_errors": {"electron_barrier_eV": 0.2, "hole_barrier_eV": 0.2, "interface_dipole_eV": 0.2}, "definitions": {"electron_barrier_eV": "The substrate's conduction edge less the Fermi level.", "hole_barrier_eV": "The Fermi level less the substrate's valence edge.", "work_of_separation_J_per_m2": "The energy to part the interface into two relaxed slabs, with the film still strained.", "shortest_distance_across_A": "The shortest distance between an atom of the substrate and one of the film.", "interface_dipole_eV": "How far joining raises the film's levels against the substrate's, from where a common vacuum level puts them.", "standard_errors": "Rough allowances for tied endings, a field in a slab, charge in r²SCAN's bands or a semimetal's gap on the k-mesh. They aren't statistical, and leave out the method's own error."}, "search": ["the learned potential PET-MAD, with D3's dispersion, relaxed 32 placings of 2 pairs of endings, and has a work of separation of 3.63 J/m² for this one", "BaB₂Se₆ ends, before relaxing and in one cell of its face, in Se, Se₂ at 0.5 Å, BaB₂ at 1.4 Å, Se₂ at 2.4 Å", "TiB₂ ends, before relaxing and in one cell of its face, in Ti, B₂ at 1.6 Å"], "other_endings": [], "bonding": "shortest distance across 2.40 Å (Ti–Se, the film's atom first); contacts within 1.17 times their covalent radii and 0.7 Å of both atoms' shortest: Ti–Se 20.7 per nm² at 2.40–2.90 Å", "structure": {"cell_A": [[-4.338, 6.359, 0.0], [-9.321, -6.359, 0.0], [0.0, 0.0, 46.08]], "symbols": "Se Se Se Ba B B Se Se Se Se Se Se Ba B B Se Se Se Se Se Se Ba B B Se Se Se Se Se Se Ba B B Se Se Se Se Se Se Ba B B Se Se Se Se Se Se Ba B B Se Se Se Se Se Se Ba B B Se Se Se Se Se Se Ba B B Se Se Se B B Ti B B Ti B B Ti B B Ti B B Ti B B Ti B B Ti B B Ti B B Ti B B Ti B B Ti B B Ti B B Ti B B Ti B B Ti B B Ti B B Ti B B Ti B B Ti B B Ti B B Ti B B Ti B B Ti B B Ti B B Ti B B Ti B B Ti B B Ti B B Ti B B Ti B B Ti B B Ti B B Ti B B Ti B B Ti B B Ti B B Ti B B Ti B B Ti B B Ti B B Ti B B Ti B B Ti B B Ti", "substrate_atoms": 72, "positions_from_the_learned_potential_A": [[-2.69, 3.94, 7.01], [-3.11, 0.76, 7.38], [-8.9, -3.19, 7.37], [-6.85, 0.02, 8.74], [-10.48, -2.41, 8.38], [-3.26, 2.52, 8.38], [-10.21, -0.62, 9.3], [-5.03, 2.91, 9.3], [-1.85, 2.71, 9.91], [-13.22, -0.64, 12.14], [-5.68, 2.51, 12.6], [-9.58, -0.15, 12.6], [-2.17, 3.18, 13.58], [-7.89, -0.72, 13.58], [-5.77, 0.72, 13.58], [-7.98, -2.51, 14.55], [-4.08, 0.15, 14.55], [-0.44, 0.64, 15.01], [-2.61, 3.82, 17.29], [-3.32, 0.67, 17.75], [-8.74, -3.02, 17.75], [-6.83, 0.0, 18.72], [-10.43, -2.46, 18.72], [-3.23, 2.46, 18.72], [-10.34, -0.67, 19.7], [-4.92, 3.02, 19.7], [-1.73, 2.54, 20.16], [-9.89, -5.42, 23.43], [-6.24, 3.4, 23.54], [-10.47, 0.7, 23.27], [-3.19, 4.4, 22.95], [-8.89, -0.36, 23.84], [-5.85, 1.5, 23.96], [-8.97, -0.41, 26.05], [-5.85, 1.15, 26.1], [-3.28, 3.44, 26.09], [-5.19, -2.42, 7.01], [-9.94, 0.76, 7.38], [-6.4, 3.17, 7.37], [-0.02, 0.02, 8.74], [-3.65, -2.41, 8.38], [-5.75, -3.84, 8.38], [-3.38, -0.62, 9.3], [-7.52, -3.45, 9.3], [-8.68, 2.71, 9.91], [-6.39, -0.64, 12.14], [-8.17, -3.85, 12.6], [-2.75, -0.15, 12.6], [-4.66, -3.18, 13.58], [-1.06, -0.72, 13.58], [-8.26, -5.64, 13.58], [-5.49, 3.85, 14.55], [-10.91, 0.15, 14.55], [-7.27, 0.64, 15.01], [-5.1, -2.54, 17.29], [-10.15, 0.67, 17.75], [-6.25, 3.33, 17.75], [0.0, 0.0, 18.72], [-3.6, -2.46, 18.72], [-10.06, 2.46, 18.72], [-3.51, -0.67, 19.7], [-7.41, -3.33, 19.7], [-8.56, 2.54, 20.16], [-6.99, 0.01, 23.1], [-9.22, -2.28, 23.07], [-3.9, 1.05, 23.11], [-5.08, -2.64, 22.99], [-2.38, 0.74, 24.25], [-9.07, -3.77, 24.27], [-2.4, 0.06, 26.08], [-8.15, -3.79, 26.01], [-4.77, -2.4, 26.1], [-2.57, 0.13, 39.07], [-3.04, -1.61, 39.07], [-5.7, 5.33, 37.56], [-2.56, 0.12, 35.92], [-3.04, -1.6, 35.92], [-5.7, 5.33, 34.31], [-2.56, 0.12, 32.7], [-3.05, -1.6, 32.7], [-5.71, 5.33, 31.09], [-2.57, 0.12, 29.46], [-3.05, -1.6, 29.44], [-5.62, 5.33, 27.98], [-5.44, 0.7, 39.07], [-5.92, -1.03, 39.07], [-4.24, -0.45, 37.56], [-5.44, 0.7, 35.92], [-5.92, -1.02, 35.92], [-4.24, -0.45, 34.31], [-5.44, 0.7, 32.7], [-5.92, -1.02, 32.7], [-4.24, -0.45, 31.07], [-5.44, 0.69, 29.46], [-5.93, -1.03, 29.44], [-4.28, -0.44, 27.81], [-6.17, 3.59, 39.07], [-6.65, 1.86, 39.07], [-4.97, 2.44, 37.56], [-6.17, 3.59, 35.92], [-6.65, 1.87, 35.92], [-4.97, 2.44, 34.31], [-6.17, 3.59, 32.7], [-6.65, 1.87, 32.7], [-4.97, 2.43, 31.08], [-6.16, 3.59, 29.5], [-6.65, 1.85, 29.49], [-4.93, 2.51, 27.95], [-7.59, -1.61, 39.07], [-8.07, -3.34, 39.07], [-6.39, -2.77, 37.56], [-7.59, -1.61, 35.92], [-8.07, -3.34, 35.92], [-6.39, -2.76, 34.31], [-7.59, -1.61, 32.7], [-8.07, -3.34, 32.7], [-6.39, -2.76, 31.08], [-7.6, -1.62, 29.48], [-8.09, -3.34, 29.51], [-6.43, -2.8, 27.93], [-8.32, 1.28, 39.07], [-8.8, -0.45, 39.07], [-7.12, 0.12, 37.56], [-8.32, 1.28, 35.92], [-8.8, -0.45, 35.92], [-7.12, 0.13, 34.31], [-8.32, 1.28, 32.7], [-8.8, -0.45, 32.7], [-7.12, 0.12, 31.08], [-8.32, 1.27, 29.48], [-8.81, -0.45, 29.5], [-7.18, 0.1, 27.92], [-4.71, -2.19, 39.07], [-9.53, 2.44, 39.07], [-7.85, 3.02, 37.56], [-4.71, -2.19, 35.92], [-9.53, 2.44, 35.92], [-7.85, 3.02, 34.31], [-4.71, -2.19, 32.7], [-9.53, 2.45, 32.7], [-7.85, 3.02, 31.08], [-4.71, -2.19, 29.47], [-9.53, 2.45, 29.47], [-7.8, 2.99, 27.94], [-9.74, -3.92, 39.07], [-0.9, 0.7, 39.07], [-8.54, -5.08, 37.56], [-9.73, -3.93, 35.92], [-0.9, 0.71, 35.92], [-8.54, -5.08, 34.31], [-9.73, -3.93, 32.7], [-0.9, 0.71, 32.7], [-8.54, -5.07, 31.1], [-9.74, -3.93, 29.49], [-0.91, 0.71, 29.51], [-8.54, -5.14, 28.02], [-10.47, -1.03, 39.07], [-10.95, -2.76, 39.07], [-9.27, -2.19, 37.56], [-10.46, -1.04, 35.92], [-10.95, -2.76, 35.92], [-9.27, -2.18, 34.31], [-10.46, -1.03, 32.7], [-10.95, -2.76, 32.7], [-9.26, -2.19, 31.09], [-10.46, -1.03, 29.51], [-10.94, -2.75, 29.5], [-9.25, -2.2, 27.91], [-6.86, -4.5, 39.07], [-11.68, 0.13, 39.07], [-10.0, 0.7, 37.56], [-6.86, -4.5, 35.92], [-11.68, 0.13, 35.92], [-10.0, 0.71, 34.31], [-6.86, -4.5, 32.7], [-11.68, 0.13, 32.7], [-9.99, 0.71, 31.1], [-6.86, -4.5, 29.52], [-11.67, 0.14, 29.55], [-10.06, 0.69, 27.97], [-3.3, 3.02, 39.07], [-3.77, 1.28, 39.07], [-2.1, 1.86, 37.56], [-3.29, 3.01, 35.92], [-3.77, 1.29, 35.92], [-2.09, 1.86, 34.31], [-3.29, 3.01, 32.7], [-3.78, 1.29, 32.7], [-2.1, 1.86, 31.09], [-3.28, 3.02, 29.52], [-3.78, 1.29, 29.47], [-2.12, 1.89, 27.93], [-13.35, -0.45, 39.07], [-4.5, 4.17, 39.07], [-12.15, -1.61, 37.56], [-13.34, -0.46, 35.92], [-4.5, 4.18, 35.92], [-12.14, -1.61, 34.31], [-13.34, -0.46, 32.7], [-4.51, 4.18, 32.7], [-12.14, -1.61, 31.11], [-13.34, -0.45, 29.56], [-4.49, 4.19, 29.53], [-12.14, -1.54, 28.02]], "relaxed_positions_A": [[-2.69, 3.94, 7.01], [-3.11, 0.76, 7.38], [-8.9, -3.19, 7.37], [-6.85, 0.02, 8.74], [-10.48, -2.41, 8.38], [-3.26, 2.52, 8.38], [-10.21, -0.62, 9.3], [-5.03, 2.91, 9.3], [-1.85, 2.71, 9.91], [-13.22, -0.64, 12.14], [-5.68, 2.51, 12.6], [-9.58, -0.15, 12.6], [-2.17, 3.18, 13.58], [-7.89, -0.72, 13.58], [-5.77, 0.72, 13.58], [-7.98, -2.51, 14.55], [-4.08, 0.15, 14.55], [-0.44, 0.64, 15.01], [-2.61, 3.82, 17.29], [-3.32, 0.67, 17.75], [-8.74, -3.02, 17.75], [-6.83, 0.0, 18.72], [-10.43, -2.46, 18.72], [-3.23, 2.46, 18.72], [-10.34, -0.67, 19.7], [-4.92, 3.02, 19.7], [-1.73, 2.54, 20.16], [-9.94, -5.45, 23.38], [-6.3, 3.53, 23.29], [-10.5, 0.7, 23.27], [-3.16, 4.43, 23.1], [-8.91, -0.35, 23.88], [-5.98, 1.68, 23.96], [-8.91, -0.46, 26.02], [-6.17, 1.55, 26.06], [-3.27, 3.42, 26.08], [-5.19, -2.42, 7.01], [-9.94, 0.76, 7.38], [-6.4, 3.17, 7.37], [-0.02, 0.02, 8.74], [-3.65, -2.41, 8.38], [-5.75, -3.84, 8.38], [-3.38, -0.62, 9.3], [-7.52, -3.45, 9.3], [-8.68, 2.71, 9.91], [-6.39, -0.64, 12.14], [-8.17, -3.85, 12.6], [-2.75, -0.15, 12.6], [-4.66, -3.18, 13.58], [-1.06, -0.72, 13.58], [-8.26, -5.64, 13.58], [-5.49, 3.85, 14.55], [-10.91, 0.15, 14.55], [-7.27, 0.64, 15.01], [-5.1, -2.54, 17.29], [-10.15, 0.67, 17.75], [-6.25, 3.33, 17.75], [0.0, 0.0, 18.72], [-3.6, -2.46, 18.72], [-10.06, 2.46, 18.72], [-3.51, -0.67, 19.7], [-7.41, -3.33, 19.7], [-8.56, 2.54, 20.16], [-7.03, 0.11, 23.1], [-9.15, -2.28, 23.03], [-3.97, 1.14, 23.16], [-5.2, -2.6, 23.04], [-2.42, 0.76, 24.26], [-9.18, -3.79, 24.24], [-2.42, 0.04, 26.06], [-8.29, -3.83, 25.98], [-4.84, -2.33, 26.08], [-2.53, 0.09, 39.08], [-3.0, -1.64, 39.07], [-5.66, 5.3, 37.56], [-2.52, 0.09, 35.93], [-3.0, -1.63, 35.93], [-5.66, 5.3, 34.32], [-2.52, 0.09, 32.7], [-3.0, -1.63, 32.7], [-5.67, 5.3, 31.09], [-2.52, 0.08, 29.46], [-3.0, -1.63, 29.43], [-5.58, 5.31, 27.96], [-5.4, 0.67, 39.08], [-5.88, -1.06, 39.07], [-4.2, -0.48, 37.56], [-5.4, 0.67, 35.93], [-5.88, -1.05, 35.93], [-4.2, -0.48, 34.32], [-5.4, 0.67, 32.7], [-5.88, -1.05, 32.7], [-4.2, -0.49, 31.07], [-5.39, 0.66, 29.45], [-5.89, -1.06, 29.43], [-4.22, -0.5, 27.84], [-6.13, 3.56, 39.08], [-6.61, 1.83, 39.07], [-4.93, 2.41, 37.56], [-6.13, 3.56, 35.93], [-6.61, 1.84, 35.93], [-4.93, 2.41, 34.32], [-6.13, 3.56, 32.7], [-6.61, 1.84, 32.7], [-4.93, 2.4, 31.08], [-6.12, 3.55, 29.46], [-6.6, 1.83, 29.47], [-4.87, 2.47, 27.94], [-7.55, -1.64, 39.08], [-8.03, -3.37, 39.07], [-6.35, -2.8, 37.56], [-7.55, -1.64, 35.93], [-8.03, -3.37, 35.93], [-6.35, -2.79, 34.32], [-7.54, -1.64, 32.7], [-8.03, -3.37, 32.7], [-6.35, -2.79, 31.08], [-7.56, -1.65, 29.46], [-8.05, -3.37, 29.49], [-6.39, -2.83, 27.92], [-8.28, 1.25, 39.08], [-8.76, -0.48, 39.07], [-7.08, 0.09, 37.56], [-8.28, 1.25, 35.93], [-8.76, -0.48, 35.93], [-7.08, 0.1, 34.32], [-8.27, 1.25, 32.7], [-8.76, -0.48, 32.7], [-7.08, 0.1, 31.07], [-8.28, 1.25, 29.44], [-8.76, -0.47, 29.47], [-7.12, 0.09, 27.88], [-4.67, -2.22, 39.08], [-9.49, 2.41, 39.07], [-7.81, 2.98, 37.56], [-4.67, -2.22, 35.93], [-9.49, 2.41, 35.93], [-7.81, 2.99, 34.32], [-4.67, -2.22, 32.7], [-9.49, 2.41, 32.7], [-7.81, 2.99, 31.07], [-4.67, -2.23, 29.46], [-9.49, 2.42, 29.45], [-7.77, 2.98, 27.9], [-9.7, -3.95, 39.08], [-0.85, 0.67, 39.07], [-8.5, -5.11, 37.56], [-9.69, -3.96, 35.93], [-0.86, 0.68, 35.93], [-8.5, -5.11, 34.32], [-9.69, -3.96, 32.7], [-0.86, 0.68, 32.7], [-8.5, -5.1, 31.11], [-9.7, -3.96, 29.47], [-0.87, 0.68, 29.48], [-8.49, -5.17, 28.01], [-10.43, -1.06, 39.08], [-10.91, -2.79, 39.07], [-9.23, -2.22, 37.56], [-10.42, -1.07, 35.93], [-10.91, -2.79, 35.93], [-9.23, -2.22, 34.32], [-10.42, -1.07, 32.7], [-10.91, -2.79, 32.7], [-9.23, -2.22, 31.09], [-10.41, -1.06, 29.5], [-10.9, -2.78, 29.48], [-9.21, -2.21, 27.89], [-6.82, -4.53, 39.08], [-11.64, 0.1, 39.07], [-9.96, 0.67, 37.56], [-6.82, -4.53, 35.93], [-11.64, 0.1, 35.93], [-9.96, 0.67, 34.32], [-6.81, -4.53, 32.7], [-11.64, 0.1, 32.7], [-9.95, 0.68, 31.09], [-6.82, -4.53, 29.5], [-11.63, 0.11, 29.53], [-10.03, 0.65, 27.94], [-3.26, 2.98, 39.08], [-3.73, 1.25, 39.07], [-2.05, 1.83, 37.56], [-3.25, 2.98, 35.93], [-3.73, 1.26, 35.93], [-2.05, 1.83, 34.32], [-3.25, 2.98, 32.7], [-3.73, 1.26, 32.7], [-2.05, 1.83, 31.09], [-3.23, 2.99, 29.5], [-3.73, 1.25, 29.45], [-2.08, 1.84, 27.91], [-13.31, -0.48, 39.08], [-4.46, 4.14, 39.07], [-12.11, -1.64, 37.56], [-13.3, -0.49, 35.93], [-4.46, 4.15, 35.93], [-12.1, -1.64, 34.32], [-13.3, -0.49, 32.7], [-4.46, 4.15, 32.7], [-12.1, -1.64, 31.11], [-13.3, -0.49, 29.54], [-4.45, 4.15, 29.51], [-12.09, -1.57, 28.0]], "largest_force_eV_per_A": 0.028}, "notes_on_the_results": {"warnings": ["The Fermi level has reached r²SCAN's own conduction band, whose carriers hold it back, so the barriers are less sure. The edges are read just behind the relaxed atoms.", "The joined cell has rearranged, moving an atom of Se in BaB₂Se₆ by 4.0 Å, and another search could end elsewhere.", "The crystals have begun to react or mix, and the values include that. These atoms have lost at least half of their shortest bonds to their own crystal, and are bonded to the other: 2 Se of BaB₂Se₆ (from B to Ti)."]}, "run_times": ["structure search with the learned potential PET-MAD and D3 (204 atoms): 518 s on 16 vCPUs (AMD EPYC).", "r²SCAN+rVV10 potentials and edges of a bulk crystal in our DFT code (18 atoms): 7 s on 16 vCPUs (AMD EPYC).", "HSE06 band edges of a bulk crystal in our DFT code (18 atoms): 23 s on 16 vCPUs (Intel Xeon).", "r²SCAN+rVV10 relaxation of a slab in our DFT code, 3 runs (72 to 204 atoms): 76 to 746 s each on 16 vCPUs (Intel Xeon).", "r²SCAN+rVV10 single point of a slab in our DFT code, 3 runs (72 to 204 atoms): 76 to 699 s each on 16 vCPUs (Intel Xeon)."]}